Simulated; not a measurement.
{"material": "amorphous Si₉₅Ta₅ oxynitride with 25% N", "family": "silicate, aluminate and oxynitride glasses", "design": {"Al": 0, "Mg": 0, "Sr": 0, "La": 0, "Y": 0, "Sc": 0, "Ta": 5, "Ti": 0, "nitrogen": 25}, "nominal_atomic_percent": {"Si": 33.93, "Ta": 1.79, "O": 48.21, "N": 16.07}, "method": "One small cell of this glass, which a learned potential quenched from the melt. r²SCAN in the DFT code relaxed the atoms without spin, in a cell whose volume the potential had set, and HSE06 was run on the result. A gap lies between a cell's highest filled and lowest empty levels at Γ, so tail and defect states count. The formation energy is from the elements' crystals and O₂ and N₂ molecules, with no correction. The quench is many orders of magnitude faster than any real melt's, and the glass has no hydrogen or pores, so a deposited film may be denser or lighter. This composition may crystallise, unmix or lose nitrogen when it is really melted.", "check_against_measurements": "None of these values has been checked against measurements.", "atoms_in_the_cell": {"N": 14, "O": 40, "Si": 28, "Ta": 2}, "shows_crystalline_order": false, "formation_energy_ev_per_atom": -2.315, "r2scan_gap_ev": 1.959, "hse06_gap_ev": 2.905, "relaxation": {"converged": true, "steps": 7, "energy_change_ev": -0.179, "largest_force_left_ev_per_angstrom": 0.063}, "structure_from_the_learned_potential": {"cubic_cell_side_angstrom": 10.458, "positions_angstrom": {"N": [[4.484, 3.611, 7.583], [10.126, 7.288, 3.648], [9.22, 4.214, 7.725], [1.749, 10.338, 10.007], [3.139, 5.22, 0.564], [8.666, 2.363, 3.79], [9.535, 9.466, 6.501], [5.816, 2.749, 5.391], [8.62, 5.056, 4.64], [10.327, 1.253, 1.628], [6.198, 1.242, 2.978], [6.92, 9.591, 7.142], [7.793, 7.304, 5.609], [1.443, 4.096, 6.948]], "O": [[7.036, 10.113, 9.647], [8.908, 1.28, 7.808], [4.459, 10.413, 9.534], [0.12, 0.512, 4.457], [0.666, 6.323, 1.095], [3.862, 2.326, 3.405], [3.027, 8.812, 7.799], [7.031, 2.932, 8.092], [9.968, 6.487, 7.117], [9.472, 9.81, 10.244], [5.376, 8.388, 8.677], [8.542, 7.991, 8.614], [5.522, 4.925, 9.734], [0.64, 8.436, 8.41], [5.243, 3.582, 1.525], [5.039, 7.922, 6.166], [1.385, 8.793, 5.356], [1.364, 0.252, 7.133], [7.54, 6.956, 2.893], [3.259, 4.233, 4.948], [2.047, 7.505, 3.1], [6.454, 5.421, 7.308], [3.872, 1.259, 1.16], [9.073, 2.748, 10.047], [7.687, 7.785, 0.453], [1.602, 6.18, 5.373], [5.375, 1.024, 7.661], [5.552, 6.316, 1.409], [0.588, 3.907, 4.286], [9.515, 3.953, 2.058], [0.944, 5.482, 9.197], [0.528, 9.017, 1.649], [6.094, 8.989, 1.99], [3.238, 1.87, 5.907], [7.721, 0.969, 5.528], [8.397, 10.211, 2.954], [0.959, 3.629, 0.473], [2.82, 2.068, 9.261], [6.378, 9.354, 4.458], [3.999, 6.263, 7.912]], "Si": [[1.197, 7.451, 4.494], [0.261, 5.033, 7.837], [7.058, 1.947, 4.395], [6.531, 8.539, 5.853], [3.274, 0.766, 10.194], [4.857, 2.113, 2.152], [1.702, 4.575, 5.283], [0.508, 10.089, 5.792], [0.323, 10.272, 0.63], [8.552, 6.758, 4.104], [1.548, 5.163, 0.268], [9.483, 3.859, 3.697], [5.797, 10.03, 8.543], [4.304, 7.836, 7.629], [5.778, 2.49, 7.167], [9.762, 8.134, 7.589], [6.746, 10.045, 3.04], [5.092, 5.098, 8.207], [4.125, 2.837, 4.882], [8.239, 0.137, 6.805], [8.141, 8.956, 9.891], [8.612, 2.76, 8.467], [9.53, 0.932, 3.206], [10.062, 2.876, 0.923], [4.751, 5.01, 0.738], [1.743, 9.613, 8.38], [6.64, 7.469, 1.648], [0.671, 7.5, 2.175]], "Ta": [[2.778, 2.729, 7.52], [8.139, 5.546, 6.516]]}}, "structure_relaxed_by_dft": {"cubic_cell_side_angstrom": 10.458, "positions_angstrom": {"N": [[4.535, 3.638, 7.599], [10.137, 7.274, 3.622], [9.237, 4.194, 7.69], [1.741, 10.35, 9.997], [3.175, 5.168, 0.491], [8.657, 2.358, 3.81], [9.522, 9.443, 6.49], [5.816, 2.767, 5.382], [8.633, 5.073, 4.611], [10.299, 1.241, 1.634], [6.169, 1.232, 3.0], [6.909, 9.58, 7.159], [7.781, 7.29, 5.594], [1.454, 4.131, 6.963]], "O": [[7.025, 10.124, 9.669], [8.901, 1.261, 7.812], [4.444, 10.438, 9.528], [0.111, 0.5, 4.461], [0.682, 6.272, 1.113], [3.852, 2.38, 3.398], [3.019, 8.809, 7.781], [7.047, 2.955, 8.076], [9.958, 6.481, 7.129], [9.467, 9.82, 10.233], [5.363, 8.392, 8.714], [8.526, 8.003, 8.629], [5.601, 4.95, 9.733], [0.639, 8.422, 8.42], [5.276, 3.582, 1.523], [5.039, 7.907, 6.188], [1.379, 8.773, 5.347], [1.338, 0.222, 7.115], [7.52, 6.978, 2.899], [3.252, 4.239, 4.98], [2.053, 7.498, 3.078], [6.459, 5.449, 7.279], [3.854, 1.311, 1.14], [9.083, 2.745, 10.031], [7.692, 7.796, 0.474], [1.593, 6.185, 5.364], [5.407, 1.019, 7.647], [5.54, 6.324, 1.411], [0.583, 3.912, 4.295], [9.529, 3.947, 2.065], [0.944, 5.466, 9.212], [0.531, 8.996, 1.62], [6.083, 9.003, 1.981], [3.28, 1.88, 5.944], [7.672, 0.981, 5.56], [8.38, 10.206, 3.004], [0.966, 3.589, 0.465], [2.805, 2.064, 9.2], [6.386, 9.322, 4.466], [4.01, 6.269, 7.949]], "Si": [[1.201, 7.446, 4.456], [0.251, 5.032, 7.867], [7.043, 1.933, 4.405], [6.52, 8.537, 5.875], [3.266, 0.79, 10.18], [4.85, 2.13, 2.147], [1.695, 4.583, 5.286], [0.499, 10.063, 5.779], [0.313, 10.258, 0.624], [8.555, 6.777, 4.084], [1.577, 5.127, 0.278], [9.477, 3.846, 3.703], [5.792, 10.028, 8.563], [4.31, 7.837, 7.655], [5.798, 2.484, 7.167], [9.747, 8.138, 7.611], [6.719, 10.036, 3.053], [5.13, 5.13, 8.221], [4.126, 2.853, 4.881], [8.226, 0.116, 6.81], [8.128, 8.963, 9.906], [8.618, 2.752, 8.456], [9.512, 0.925, 3.218], [10.058, 2.872, 0.924], [4.777, 5.007, 0.721], [1.738, 9.605, 8.371], [6.622, 7.482, 1.649], [0.684, 7.48, 2.154]], "Ta": [[2.816, 2.807, 7.511], [8.138, 5.543, 6.482]]}}, "run_times": ["a learned potential's quench at 7 K/ps in LAMMPS, 4 melts to a run, 4 runs (401 to 403 atoms): 3,527 to 4,982 s each on 4 vCPUs (AMD EPYC, Intel Xeon).", "a learned potential's quench of 6 small cells in LAMMPS (81 atoms): 281 s on 4 vCPUs (AMD EPYC).", "r²SCAN relaxation, 6 runs (76 to 84 atoms): 16 to 146 s each on 16 vCPUs (AMD EPYC, Intel Xeon).", "r²SCAN single point, 6 runs (76 to 84 atoms): 5 to 16 s each on 16 vCPUs (AMD EPYC, Intel Xeon).", "HSE06 single point, 6 runs (76 to 84 atoms): 12 to 53 s each on 16 vCPUs (AMD EPYC, Intel Xeon)."]}